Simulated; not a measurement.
{"formula": "Ca3Ga2As4", "space_group": "C2/c", "property": "effective masses", "method": {"name": "r²SCAN without spin–orbit coupling or phonons, as the bare bands' conductivity masses, averaged over each edge's carriers at 300 K", "program": "The DFT code and BoltzTraP2 26.3.1", "known_error": "In our tests against HSE06 with spin–orbit coupling, r²SCAN's mean masses were 8% off for the electrons of 12 semiconductors and 13% off for the holes of nine, which were mostly too light."}, "notes": ["A carrier's mass is the harmonic mean over directions.", "The distance to the next band is the least at one k-point, among the states within 0.1 eV of the edge.", "Coordinates of k are in the reciprocal axes of the conventional cell."], "caution": "The crystal's structure or ground state is in some doubt; see the notes after the results.", "structure": {"cell": {"a": 12.973, "b": 10.153, "c": 6.635, "beta": 91.48}, "sites": [["Ca", "4e", 0, 0.1007, 0.25], ["Ca", "8f", 0.1226, 0.3742, 0.98], ["Ga", "8f", 0.2028, 0.1213, 0.5912], ["As", "8f", 0.112, 0.3291, 0.4789], ["As", "8f", 0.1522, 0.0902, 0.9397]], "relaxed_in": "r²SCAN", "starting_structure": "a guess, made by putting other elements into another crystal's structure, and relaxing or resizing it with learned potentials"}, "values": {"electron_mass_mₑ": 0.48, "electron_masses_by_direction_mₑ": {"along b": 0.38, "normal to the bc plane": 0.5, "along c": 0.61}, "electron_density_of_states_mass_mₑ": 0.7, "effective_density_of_conduction_states_at_300_K_per_cm3": 1.5e+19, "conduction_bottom_at": "near k = (0.33, 0, −0.01)", "distance_to_the_next_conduction_band_eV": 0.13, "hole_mass_mₑ": 0.29, "hole_masses_by_direction_mₑ": {"at 18° from the normal to the ab plane": 0.16, "along b": 0.49, "at 18° from a": 0.52}, "hole_density_of_states_mass_mₑ": 0.32, "effective_density_of_valence_states_at_300_K_per_cm3": 4.5e+18, "valence_top_at": "Γ", "distance_to_the_next_valence_band_eV": 0.49}, "ground_state": {"method": "r²SCAN", "program": "dft", "energy_above_hull_meV_per_atom": 11, "magnetic_order": "none"}, "notes_on_the_results": {"notes": ["The remaining notes are on the crystal's structure and ground state.", "The crystal lies 11 meV per atom above another structure of this formula, one built by analogy with a form of Ca₃In₂As₄, in space group Pnnm.", "At its size, the gap in r²SCAN is typically 20 to 40% too narrow, by our tests, and can be under half the real one."]}, "run_times": {"this_property": ["r²SCAN single point with band energies, 6 runs (18 atoms, 24 k-points): from 14 s (bands at 37 k-points) to 39 s (bands at 320 k-points) on 16 vCPUs (AMD EPYC), summing to 3.0 min.", "r²SCAN single point with band energies (18 atoms, 24 k-points, bands at 1 k-point): 13 s on 4 vCPUs (AMD EPYC).", "BoltzTraP2, band interpolation and Boltzmann transport (18 atoms, 5 bands, 781 irreducible k-points): 16 s on 4 vCPUs (AMD EPYC).", "Together these used 50 vCPU-minutes."]}}